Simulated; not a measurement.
{"material": "Cmce P(010) on Fm-3m AgCl(110)", "family": "junctions of semiconductors and insulators", "design": {"substrate": "AgCl", "film": "P", "fit": 1}, "method": "One abrupt interface between two stoichiometric slabs in vacuum, at 0 K, with the film strained to the substrate. Indices are on the axes of each space group's standard setting. Each crystal was relaxed beforehand in r²SCAN+rVV10 in VASP. The learned potential PET-MAD ranked its faces and endings, and with D3 chose the arrangement, and but for magnetic metals and some other magnets set the film's thinning and inner displacements and each slab's far face, which DFT holds as they are. r²SCAN+rVV10 in our DFT code (PAW, 480 eV, dipole correction) relaxed up to 6 Å on each side of the interface, and the same atoms of each slab alone, for up to three pairs of endings. The values are those of the pair with the highest work of separation less the cost of its two cuts, which is the potential's less what the bare slabs gain in DFT. Band edges are those of the unstrained bulk crystals in HSE06, plus any spin–orbit shift from r²SCAN in VASP, lined up by the atoms' potentials in each slab's middle, and followed to the interface along any field there.", "check_against_measurements": {"summary": "The valence offsets were compared with published measurements on 103 pairs, whatever face was measured, and the conduction offsets on 40, many of them derived from measured gaps. They were 0.91 and 0.93 eV off (root mean square). Half of the valence offsets were within 0.38 eV, but 19 missed by over 1 eV, and the worst by 3.9 eV. Sorted afterwards, those with a face that is said to be made neutral by a partly filled plane, or with a warning of a field, did no better than predicting no change, and those with a gap of over 6 eV were about 1.2 eV off. The work and the dipole are unchecked. About a fifth of the library was added after this comparison: most of its magnets, ordered alloys and semimetals, every crystal of over 24 atoms, and those with Pr, Nd or a noble gas.", "properties": {"valence offset": {"bar": "missed, with a mean error in a change of 0.92 eV, against a bar of 0.35 and 1.76 for predicting no change", "least_change_taken_as_resolved": "0.95 eV"}, "conduction offset": {"bar": "missed, with a mean error in a change of 0.70 eV, against a bar of 0.35 and 1.42 for predicting no change", "least_change_taken_as_resolved": "0.95 eV"}}}, "known_limit": "Our DFT code often warns that a k-mesh, which is shifted off Γ, lacks the crystal's symmetry. For 107 bulk crystals with that warning, the HSE06 gaps were within 0.1 eV of VASP's. Its effect on the slabs is untested.", "warnings": ["Nothing tests how far the two crystals would react in time, or whether this interface could be grown. Other faces, endings or oxygen contents can give very different values."], "caution": "Some of these results are doubtful; see the notes after them.", "substrate": {"formula": "AgCl", "space_group": "Fm-3m", "lattice_lengths_A": [5.502, 5.502, 5.502], "face": "(110)", "cells_in_the_ending": 1, "outer_planes_before_relaxing": "AgCl, AgCl at 1.9 Å", "on_the_relaxed_bare_face": "each element's outermost atom lies at a depth of 0.0 Å for Cl and 0.5 Å for Ag", "hse06_gap_eV": 2.36, "r2scan_rvv10_gap_without_spin_orbit_coupling_eV": 1.42, "spin_orbit_coupling_included": true, "bare_ionisation_energy_eV": 6.72, "bare_electron_affinity_eV": 4.36}, "film": {"formula": "P", "space_group": "Cmce", "lattice_lengths_A": [3.287, 10.659, 4.484], "face": "(010)", "cells_in_the_ending": 1, "outer_planes_before_relaxing": "P₂, P₂ at 2.1 Å", "note": "The lattice lengths are the unstrained crystal's, and the bare levels the strained film's.", "hse06_gap_eV": 0.39, "r2scan_rvv10_gap_without_spin_orbit_coupling_eV": 0.01, "spin_orbit_coupling_included": false, "bare_ionisation_energy_eV": 4.57, "bare_electron_affinity_eV": 4.18}, "fit": "3 cells of P(010) on 2 of AgCl(110), with [10-1] along [001], in 42.8 Å² and 108 atoms; the film is strained by +0.2% and −3.4% in the plane and +0.9% along its normal", "values": {"valence_offset_eV": 1.14, "conduction_offset_eV": -0.83, "work_of_separation_J_per_m2": 0.58, "shortest_distance_across_A": 2.53, "interface_dipole_eV": -1.01, "alignment": "straddling (type I), with the lower conduction edge in P and the higher valence edge in P"}, "standard_errors": {}, "definitions": {"valence_offset_eV": "The film's valence edge less the substrate's.", "conduction_offset_eV": "The film's conduction edge less the substrate's.", "work_of_separation_J_per_m2": "The energy to part the interface into two relaxed slabs, with the film still strained.", "shortest_distance_across_A": "The shortest distance between an atom of the substrate and one of the film.", "interface_dipole_eV": "How far joining raises the film's levels against the substrate's, from where a common vacuum level puts them."}, "search": ["the learned potential PET-MAD, with D3's dispersion, relaxed 32 placings, and has a work of separation of 0.63 J/m² for this one", "AgCl ends, before relaxing and in one cell of its face, in AgCl, AgCl at 1.9 Å", "P ends, before relaxing and in one cell of its face, in P₂, P₂ at 2.1 Å"], "other_endings": [], "bonding": "shortest distance across 2.53 Å (P–Ag, the film's atom first); contacts within 1.17 times their covalent radii and 0.7 Å of both atoms' shortest: P–Ag 4.7 per nm² at 2.53 Å", "structure": {"cell_A": [[0.0, 5.502, 0.0], [-7.781, 0.0, 0.0], [0.0, 0.0, 61.44]], "symbols": "Ag Cl Ag Cl Ag Cl Ag Cl Ag Cl Ag Cl Ag Cl Ag Cl Ag Cl Ag Cl Ag Cl Ag Cl Ag Cl Ag Cl Ag Cl Ag Cl Ag Cl Ag Cl Ag Cl Ag Cl Ag Cl Ag Cl Ag Cl Ag Cl P P P P P P P P P P P P P P P P P P P P P P P P P P P P P P P P P P P P P P P P P P P P P P P P P P P P P P P P P P P P", "substrate_atoms": 48, "positions_from_the_learned_potential_A": [[-1.95, 2.77, 7.18], [-1.94, 0.02, 6.86], [-3.88, 0.02, 8.75], [-3.89, 2.77, 8.98], [-1.95, 2.75, 10.93], [-1.94, 0.01, 10.84], [-3.89, 0.0, 12.82], [-3.89, 2.75, 12.82], [-1.95, 2.75, 14.77], [-1.95, 0.0, 14.77], [-3.89, 0.0, 16.72], [-3.89, 2.75, 16.72], [-1.95, 2.75, 18.66], [-1.95, 0.0, 18.66], [-3.89, 0.0, 20.61], [-3.89, 2.75, 20.61], [-1.95, 2.75, 22.55], [-1.95, 0.0, 22.55], [-3.86, 5.42, 24.6], [-3.89, 2.69, 24.42], [-1.95, 2.74, 26.32], [-1.95, 5.5, 26.68], [-3.93, 0.29, 28.57], [-3.86, 2.92, 28.12], [-5.84, 2.77, 7.18], [-5.83, 0.02, 6.86], [-7.77, 0.02, 8.75], [-0.0, 2.77, 8.98], [-5.84, 2.75, 10.93], [-5.83, 0.01, 10.84], [0.0, 0.0, 12.82], [0.0, 2.75, 12.82], [-5.84, 2.75, 14.77], [-5.84, 0.0, 14.77], [0.0, 0.0, 16.72], [0.0, 2.75, 16.72], [-5.84, 2.75, 18.66], [-5.84, 0.0, 18.66], [0.0, 0.0, 20.61], [0.0, 2.75, 20.61], [-5.84, 2.75, 22.55], [-5.84, 0.0, 22.55], [-0.05, 0.06, 24.61], [-7.77, 2.81, 24.42], [-5.84, 2.74, 26.41], [-5.84, 5.5, 26.49], [-7.75, 5.2, 28.58], [-0.05, 2.58, 28.12], [-4.74, 2.93, 54.58], [-4.3, 0.81, 54.57], [-4.3, 3.56, 52.47], [-2.15, 3.85, 52.47], [-3.45, 2.0, 49.26], [-5.6, 1.7, 49.24], [-3.01, 2.62, 47.13], [-3.45, 4.75, 47.12], [-4.75, 2.91, 43.88], [-4.31, 0.78, 43.87], [-4.31, 3.53, 41.75], [-2.16, 3.83, 41.74], [-3.45, 2.0, 38.5], [-5.6, 1.7, 38.49], [-3.01, 2.62, 36.37], [-3.45, 4.75, 36.36], [-4.75, 2.9, 33.25], [-4.33, 0.76, 33.05], [-4.37, 3.44, 31.13], [-2.21, 3.81, 31.0], [-7.33, 4.76, 54.58], [-6.89, 2.64, 54.57], [-6.89, 5.39, 52.47], [-4.74, 0.18, 52.47], [-6.04, 3.83, 49.26], [-0.42, 3.53, 49.24], [-5.61, 4.45, 47.13], [-6.05, 1.08, 47.12], [-7.34, 4.75, 43.88], [-6.9, 2.62, 43.87], [-6.9, 5.37, 41.75], [-4.75, 0.16, 41.74], [-6.04, 3.83, 38.5], [-0.42, 3.53, 38.49], [-5.61, 4.45, 36.37], [-6.05, 1.08, 36.36], [-7.34, 4.75, 33.05], [-6.92, 2.62, 33.25], [-6.92, 5.43, 30.92], [-4.75, 0.09, 30.92], [-2.15, 1.1, 54.58], [-1.7, 4.48, 54.57], [-1.7, 1.72, 52.47], [-7.33, 2.02, 52.47], [-0.86, 0.16, 49.26], [-3.01, 5.37, 49.24], [-0.42, 0.78, 47.13], [-0.86, 2.91, 47.12], [-2.15, 1.08, 43.88], [-1.71, 4.45, 43.87], [-1.72, 1.7, 41.75], [-7.34, 2.0, 41.74], [-0.86, 0.16, 38.5], [-3.01, 5.37, 38.49], [-0.42, 0.78, 36.37], [-0.86, 2.91, 36.36], [-2.18, 1.07, 33.09], [-1.71, 4.45, 33.09], [-1.67, 1.71, 31.01], [-7.29, 2.07, 31.13]], "relaxed_positions_A": [[-1.95, 2.77, 7.18], [-1.94, 0.02, 6.86], [-3.88, 0.02, 8.75], [-3.89, 2.77, 8.98], [-1.95, 2.75, 10.93], [-1.94, 0.01, 10.84], [-3.89, 0.0, 12.82], [-3.89, 2.75, 12.82], [-1.95, 2.75, 14.77], [-1.95, 0.0, 14.77], [-3.89, 0.0, 16.72], [-3.89, 2.75, 16.72], [-1.95, 2.75, 18.66], [-1.95, 0.0, 18.66], [-3.89, 0.0, 20.61], [-3.89, 2.75, 20.61], [-1.95, 2.75, 22.55], [-1.95, 0.0, 22.55], [-3.85, 5.46, 24.55], [-3.9, 2.72, 24.43], [-1.95, 2.75, 26.32], [-1.95, 5.5, 26.66], [-3.99, 0.27, 28.51], [-3.86, 2.91, 28.14], [-5.84, 2.77, 7.18], [-5.83, 0.02, 6.86], [-7.77, 0.02, 8.75], [-0.0, 2.77, 8.98], [-5.84, 2.75, 10.93], [-5.83, 0.01, 10.84], [0.0, 0.0, 12.82], [0.0, 2.75, 12.82], [-5.84, 2.75, 14.77], [-5.84, 0.0, 14.77], [0.0, 0.0, 16.72], [0.0, 2.75, 16.72], [-5.84, 2.75, 18.66], [-5.84, 0.0, 18.66], [0.0, 0.0, 20.61], [0.0, 2.75, 20.61], [-5.84, 2.75, 22.55], [-5.84, 0.0, 22.55], [-0.05, 0.04, 24.55], [-7.78, 2.78, 24.43], [-5.84, 2.75, 26.38], [-5.84, 5.5, 26.47], [-7.69, 5.22, 28.51], [-0.04, 2.59, 28.13], [-4.74, 2.93, 54.59], [-4.3, 0.81, 54.58], [-4.3, 3.56, 52.48], [-2.15, 3.85, 52.48], [-3.45, 2.0, 49.27], [-5.61, 1.7, 49.26], [-3.01, 2.62, 47.14], [-3.45, 4.75, 47.13], [-4.75, 2.92, 43.89], [-4.31, 0.78, 43.88], [-4.31, 3.54, 41.76], [-2.16, 3.83, 41.75], [-3.45, 2.0, 38.51], [-5.61, 1.7, 38.5], [-3.01, 2.62, 36.38], [-3.45, 4.75, 36.37], [-4.75, 2.9, 33.24], [-4.32, 0.77, 33.06], [-4.37, 3.44, 31.1], [-2.22, 3.81, 31.0], [-7.34, 4.77, 54.59], [-6.89, 2.65, 54.58], [-6.89, 5.39, 52.48], [-4.74, 0.19, 52.48], [-6.05, 3.83, 49.27], [-0.42, 3.54, 49.26], [-5.61, 4.45, 47.14], [-6.05, 1.08, 47.13], [-7.34, 4.75, 43.89], [-6.9, 2.62, 43.88], [-6.91, 5.37, 41.76], [-4.75, 0.16, 41.75], [-6.05, 3.83, 38.51], [-0.42, 3.54, 38.5], [-5.61, 4.45, 36.38], [-6.05, 1.08, 36.37], [-7.35, 4.74, 33.06], [-6.92, 2.61, 33.24], [-6.92, 5.42, 30.92], [-4.75, 0.09, 30.92], [-2.15, 1.1, 54.59], [-1.7, 4.48, 54.58], [-1.71, 1.73, 52.48], [-7.33, 2.02, 52.48], [-0.86, 0.16, 49.27], [-3.01, 5.37, 49.26], [-0.42, 0.78, 47.14], [-0.86, 2.91, 47.13], [-2.16, 1.08, 43.89], [-1.72, 4.45, 43.88], [-1.72, 1.7, 41.76], [-7.34, 2.0, 41.75], [-0.86, 0.16, 38.51], [-3.01, 5.37, 38.5], [-0.42, 0.78, 36.38], [-0.86, 2.91, 36.37], [-2.16, 1.07, 33.1], [-1.73, 4.44, 33.1], [-1.67, 1.7, 31.0], [-7.3, 2.07, 31.1]], "largest_force_eV_per_A": 0.012}, "notes_on_the_results": {"warnings": ["r²SCAN all but closes P's gap, so its edges are less sure."]}, "run_times": ["structure search with the learned potential PET-MAD and D3 (108 atoms): 151 s on 16 vCPUs (AMD EPYC).", "r²SCAN+rVV10 potentials and edges of a bulk crystal in our DFT code, 2 runs (2 to 4 atoms): 6 to 7 s each on 16 vCPUs (AMD EPYC, Intel Xeon).", "HSE06 band edges of a bulk crystal in our DFT code, 2 runs (2 to 4 atoms): 7 to 9 s each on 16 vCPUs (AMD EPYC, Intel Xeon).", "r²SCAN+rVV10 relaxation of a slab in our DFT code, 3 runs (48 to 108 atoms): 38 to 224 s each on 16 vCPUs (AMD EPYC).", "r²SCAN+rVV10 single point of a slab in our DFT code, 3 runs (48 to 108 atoms): 34 to 128 s each on 16 vCPUs (AMD EPYC, Intel Xeon)."]}